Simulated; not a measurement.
{"series": "Wet etching by water, helped by ethylenediamine, with 3 further water molecules: Si(OSiH₃)₂R–OSiH₃", "what_changes": "the group R on the centre", "about": "These values are gathered from the members' own records, and the series may have further members that aren't given here. A pair of members is compared in the methods that have both. The methods disagree on it if two put it in opposite orders, each by more than any stated margin, and it's otherwise too close to tell if one is within that margin. Signs are counted likewise. A percentage is null where the mean size is within the margin. Agreement between methods doesn't show that they're right.", "quantities": [{"quantity": "the free-energy barrier at 25 °C, in kJ/mol, as the largest rise from the separate reactants, their complex or an intermediate", "methods_and_checks": ["Each cluster is a free molecule, whose name gives the bond that breaks after a dash, or as atoms 1 and 2 of its SMILES, and one step's rate isn't a film's etch rate. The functionals' values are def2-TZVPD single points by PySCF 2.15.1, in SMD water unless another continuum is named, on B3LYP-D4's structures, which a learned potential proposed, and with B3LYP-D4's vibrations. Any CCSD(T) is Psi4 1.11's DLPNO, with MP2's correction to the basis limit and ωB97M-V's solvation. The separate reactants are the cluster alone, and the etchant with its waters, each at 1 mol/L but for water, which is pure. Every method's barrier is along the path whose top is the lowest found by ωB97M-V, though it may start from a minimum beside that path, and every method's highest free energy is on that same path, which needn't be the lowest by the other methods. These calculations missed their check against measurements. ωB97M-V's barriers are 13 kJ/mol (17%) off on average for molecules in water, and order 49 of 53 clearly different pairs rightly, but its differences are about as far off as the measured ones are large. Against films' etch rates it's 27 kJ/mol (30%) off for Si, Ge and their compounds, and 44 (54%) too low for metals' oxides. It orders only 24 of 35 clear pairs of films rightly, and wrongly makes nitride faster than silica in dilute HF, and Ge slower than Si in H₂O₂.", "Water's own path also runs in such a bath, so a barrier above water's doesn't mean that this etchant slows the step."], "members": [{"member": "Si(OSiH₃)₂F–OSiH₃", "note": "Associative.", "ωB97M-V": 42.2, "PBE0-D3(BJ)": 45.7, "r²SCAN-D4": 41.3, "LC-ωPBE-D3(BJ)": 42.6, "ωB97M-V in C-PCM": 45.1}, {"member": "Si(OSiH₃)₂(CH₃)–OSiH₃", "note": "Associative.", "ωB97M-V": 62.8, "PBE0-D3(BJ)": 63.1, "r²SCAN-D4": 55.1, "LC-ωPBE-D3(BJ)": 62.6, "ωB97M-V in C-PCM": 60.5}], "agreement": {"margin": 4.0, "all methods": {"on_each_member's_sign": {"agree": 2, "disagree": 0}, "on_each_pair's_order": {"agree": 1, "disagree": 0}}, "PBE0-D3(BJ) against ωB97M-V": {"on_each_member's_sign": {"agree": 2, "disagree": 0}, "on_each_pair's_order": {"agree": 1, "disagree": 0}, "mean_difference": 1.9, "mean_absolute_difference_as_percent_of_the_mean_size": 3.6, "mean_absolute_difference_in_changes_between_members_as_percent_of_their_mean_size": 15.5}, "r²SCAN-D4 against ωB97M-V": {"on_each_member's_sign": {"agree": 2, "disagree": 0}, "on_each_pair's_order": {"agree": 1, "disagree": 0}, "mean_difference": -4.3, "mean_absolute_difference_as_percent_of_the_mean_size": 8.2, "mean_absolute_difference_in_changes_between_members_as_percent_of_their_mean_size": 33.0}, "LC-ωPBE-D3(BJ) against ωB97M-V": {"on_each_member's_sign": {"agree": 2, "disagree": 0}, "on_each_pair's_order": {"agree": 1, "disagree": 0}, "mean_difference": 0.1, "mean_absolute_difference_as_percent_of_the_mean_size": 0.6, "mean_absolute_difference_in_changes_between_members_as_percent_of_their_mean_size": 2.9}, "ωB97M-V in C-PCM against ωB97M-V": {"on_each_member's_sign": {"agree": 2, "disagree": 0}, "on_each_pair's_order": {"agree": 1, "disagree": 0}, "mean_difference": 0.3, "mean_absolute_difference_as_percent_of_the_mean_size": 5.0, "mean_absolute_difference_in_changes_between_members_as_percent_of_their_mean_size": 25.2}}}, {"quantity": "the path's highest free energy above the separate reactants at 25 °C, in kJ/mol", "methods_and_checks": ["Each cluster is a free molecule, whose name gives the bond that breaks after a dash, or as atoms 1 and 2 of its SMILES, and one step's rate isn't a film's etch rate. The functionals' values are def2-TZVPD single points by PySCF 2.15.1, in SMD water unless another continuum is named, on B3LYP-D4's structures, which a learned potential proposed, and with B3LYP-D4's vibrations. Any CCSD(T) is Psi4 1.11's DLPNO, with MP2's correction to the basis limit and ωB97M-V's solvation. The separate reactants are the cluster alone, and the etchant with its waters, each at 1 mol/L but for water, which is pure. Every method's barrier is along the path whose top is the lowest found by ωB97M-V, though it may start from a minimum beside that path, and every method's highest free energy is on that same path, which needn't be the lowest by the other methods. These calculations missed their check against measurements. ωB97M-V's barriers are 13 kJ/mol (17%) off on average for molecules in water, and order 49 of 53 clearly different pairs rightly, but its differences are about as far off as the measured ones are large. Against films' etch rates it's 27 kJ/mol (30%) off for Si, Ge and their compounds, and 44 (54%) too low for metals' oxides. It orders only 24 of 35 clear pairs of films rightly, and wrongly makes nitride faster than silica in dilute HF, and Ge slower than Si in H₂O₂.", "Water's own path also runs in such a bath, so a barrier above water's doesn't mean that this etchant slows the step."], "members": [{"member": "Si(OSiH₃)₂F–OSiH₃", "ωB97M-V": 40.1, "PBE0-D3(BJ)": 45.7, "r²SCAN-D4": 41.3, "LC-ωPBE-D3(BJ)": 42.6, "ωB97M-V in C-PCM": 41.0}, {"member": "Si(OSiH₃)₂(CH₃)–OSiH₃", "ωB97M-V": 62.8, "PBE0-D3(BJ)": 63.1, "r²SCAN-D4": 55.1, "LC-ωPBE-D3(BJ)": 62.6, "ωB97M-V in C-PCM": 60.5}], "agreement": {"margin": 4.0, "all methods": {"on_each_member's_sign": {"agree": 2, "disagree": 0}, "on_each_pair's_order": {"agree": 1, "disagree": 0}}, "PBE0-D3(BJ) against ωB97M-V": {"on_each_member's_sign": {"agree": 2, "disagree": 0}, "on_each_pair's_order": {"agree": 1, "disagree": 0}, "mean_difference": 2.95, "mean_absolute_difference_as_percent_of_the_mean_size": 5.7, "mean_absolute_difference_in_changes_between_members_as_percent_of_their_mean_size": 23.3}, "r²SCAN-D4 against ωB97M-V": {"on_each_member's_sign": {"agree": 2, "disagree": 0}, "on_each_pair's_order": {"agree": 1, "disagree": 0}, "mean_difference": -3.25, "mean_absolute_difference_as_percent_of_the_mean_size": 8.6, "mean_absolute_difference_in_changes_between_members_as_percent_of_their_mean_size": 39.2}, "LC-ωPBE-D3(BJ) against ωB97M-V": {"on_each_member's_sign": {"agree": 2, "disagree": 0}, "on_each_pair's_order": {"agree": 1, "disagree": 0}, "mean_difference": 1.15, "mean_absolute_difference_as_percent_of_the_mean_size": 2.6, "mean_absolute_difference_in_changes_between_members_as_percent_of_their_mean_size": 11.9}, "ωB97M-V in C-PCM against ωB97M-V": {"on_each_member's_sign": {"agree": 2, "disagree": 0}, "on_each_pair's_order": {"agree": 1, "disagree": 0}, "mean_difference": -0.7, "mean_absolute_difference_as_percent_of_the_mean_size": 3.1, "mean_absolute_difference_in_changes_between_members_as_percent_of_their_mean_size": 14.1}}}]}